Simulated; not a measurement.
{"formula": "BaTi2F10", "space_group": "C2/c", "property": "elastic stiffness", "method": {"name": "r²SCAN, from the stresses under strains of about 1% with the atoms relaxed, at 0 K", "program": "dft", "known_error": "In our tests of r²SCAN on semiconductors and insulators without moments, the bulk modulus was typically 6% from the measured one (167 crystals), and the shear modulus 4%, mostly too high (57)."}, "notes": ["The constants are the independent ones, in Voigt's notation, with x along a and y in the plane of a and b.", "The first three moduli are a polycrystal's, as Hill's means of Reuss's and Voigt's bounds, and they give the sound speeds and the Debye temperature. The hydrostatic bulk modulus is a single crystal's, in the limit of zero pressure. The minimum conductivity is Cahill's estimate of what vibrations alone would carry in the same solid fully disordered, at high temperature, and isn't the crystal's.", "An elastically stable crystal can still have unstable vibrations.", "The remaining notes are on the crystal's structure and ground state.", "The gap of a halide in r²SCAN is typically 25 to 35% too narrow, by our tests."], "caution": "Some of these results are doubtful; see the notes after them.", "structure": {"cell": {"a": 6.016, "b": 14.763, "c": 8.387, "beta": 107.08}, "sites": [["Ba", "4e", 0, 0.0763, 0.25], ["Ti", "8f", 0.1936, 0.343, 0.1061], ["F", "4e", 0, 0.294, 0.25], ["F", "4e", 0, 0.8026, 0.25], ["F", "8f", 0.0814, 0.3607, 0.552], ["F", "8f", 0.1621, 0.208, 0.0757], ["F", "8f", 0.1835, 0.059, 0.9854], ["F", "8f", 0.2258, 0.4294, 0.2674]], "relaxed_in": "r²SCAN", "starting_structure": "a guess, made by putting other elements into another crystal's structure, and relaxing or resizing it with learned potentials"}, "values": {"bulk_modulus_GPa": 52.2, "shear_modulus_GPa": 21.2, "young_modulus_GPa": 55.9, "poisson_ratio": 0.32, "elastically_stable": true, "elastic_constants_GPa": {"C11": 67.5, "C12": 41.6, "C13": 48.0, "C22": 84.4, "C23": 40.9, "C33": 63.3, "C44": 20.8, "C55": 50.8, "C66": 23.5, "C15": -4.6, "C25": -11.1, "C35": -7.2, "C46": -4.7}, "density_g_per_cm3": 3.95, "hydrostatic_bulk_modulus_GPa": 51.4, "bulk_modulus_bounds_GPa": [51.4, 52.9], "shear_modulus_bounds_GPa": [17.7, 24.7], "universal_anisotropy_index": 2.0, "bulk_over_shear_modulus": 2.46, "young_moduli_along_x_y_z_GPa": [29.1, 53.5, 26.9], "linear_compressibilities_along_x_y_z_per_TPa": [5.87, 5.35, 8.21], "longitudinal_sound_speed_km_per_s": 4.51, "transverse_sound_speed_km_per_s": 2.32, "mean_sound_speed_km_per_s": 2.59, "debye_temperature_K": 323, "minimum_lattice_thermal_conductivity_W_per_m_K": 0.89}, "ground_state": {"method": "r²SCAN", "program": "dft", "energy_above_hull_meV_per_atom": 32, "magnetic_order": "none"}, "notes_on_the_results": {"notes": ["The crystal is so anisotropic that its polycrystal's shear modulus, and what follows from that, is only a rough guide."]}, "run_times": {"this_property": ["r²SCAN relaxation in a fixed cell for the elastic constants, 9 runs (26 atoms, 60 k-points): from 12 s (2 steps) to 37 s (7 steps) on 16 vCPUs (AMD EPYC), summing to 3.8 min."]}}